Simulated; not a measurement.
{"property": "how strain changes a point defect's energies", "host": "anatase TiO2", "formula": "TiO2", "defect": "Mn on a site of Ti", "symbol": "Mn_Ti", "method": "Plane-wave PAW DFT, in a supercell of 162 sites with one k-point away from Γ, Gaussian smearing of 0.01 eV and no symmetry, at 0 K and without vibrations, dispersion or spin–orbit coupling. Each charge starts from its own lowest site, structure and spin, which a search of many sites, rebonded shapes and random moves had found in r²SCAN and HSE06, without strain. HSE06 relaxed the atoms to 0.005 eV/Å without strain, and to 0.01 at each strain of the series. DD-r²SCAN and r²SCAN each moved the atoms again, without strain. Each method has its own lattice and elastic constants, and its cutoff's middle is 510 eV in HSE06, 570 eV in DD-r²SCAN and 570 eV in r²SCAN. DD-r²SCAN is a dielectric-dependent global hybrid on r²SCAN, whose 16.6% of exact exchange is the inverse of r²SCAN's optical permittivity. Each relaxed cell was searched for lower electronic states, with an open shell's net spin held. A strained one starts from the unstrained structure and magnetic order, so another form may come lower under strain. Dipoles come from the stress less the perfect supercell's, averaged over the defect's own symmetry. Charged formation energies have Kumagai and Oba's correction, with r²SCAN's static permittivity and its slope in the strain. Their dipoles take the band edge's own slope, in place of the program's estimated offset.", "known_error": "Against measurements, and as a share of their mean size, HSE06 missed the volumes of 12 dopants in Si, Ge, GaAs and diamond by 20% on average, the pressure shifts of 16 levels in Si, Ge, GaAs and InP by 19%, and the traceless dipoles of 6 defects in Si and diamond by 26%, with every clear sign right. Most of those levels' shifts are largely the band's own. No other host was checked, and so no oxide or nitride.", "definitions": "Strain and stress are positive in tension. The conventional cell's a lies along x and its b in the plane of x and y, and tensors are listed as xx, yy, zz, yz, xz and xy. The elastic dipole is minus the formation energy's slope in the strain, with the atoms' chemical potentials fixed. The relaxation volume is that energy's slope in the pressure, where 1 Å³ is 6.24 meV/GPa. It's the crystal's change of volume at a fixed number of sites. An atom's listed neighbours are only its nearest, and may leave out bonds that are over about a tenth longer. A charged defect's values depend on where its electrons go, and have the Fermi level tied to the valence band's top unless they name the conduction band. Where a strain splits either edge, dipoles and slopes take its mean, while the series takes the highest valence state and the lowest conduction one. Under biaxial strain the crystal is a film on the named plane with a free face, and under uniaxial stress a bar along the named direction with free sides, both by linear elasticity. The values hold only for the printed form and its copies under the host's symmetry. Any form on an unlike site or along an unlike bond wasn't strained, though it can lie close in energy and have slopes of the other sign.", "notes": ["This host's static permittivity grows quickly under tension, and its inverse is extrapolated linearly, so charged states' values there are less sure.", "By the search it can also take the charge +1, at which it wasn't strained.", "All the methods share a supercell and k-point that needn't have the host's symmetry. Where an unpaired electron has nearly equal orbitals to choose from, that can pick one or turn the dipole.", "At a biaxial strain of -2% in HSE06, the charge -1 may have changed its form, as an atom moved 0.27 Å and its energy is 136 meV lower than the stresses account for.", "At some strains the program doubted the state or energy of the charge -1 (changed_orbitals)."], "host_crystal": {"space_group": "I4_1/amd", "a_b_c_Å": {"HSE06": [3.759, 3.759, 9.586], "DD-r²SCAN": [3.758, 3.758, 9.541], "r²SCAN": [3.777, 3.777, 9.581]}, "volume_per_atom_Å3": {"HSE06": 11.29, "DD-r²SCAN": 11.23, "r²SCAN": 11.39}, "bulk_modulus_GPa": {"HSE06": 201, "DD-r²SCAN": 204, "r²SCAN": 189}, "elastic_constants_in_HSE06_GPa": {"C11": 371, "C12": 164, "C13": 159, "C33": 227, "C44": 53, "C66": 67}, "band_gap_eV": {"HSE06": 3.71, "DD-r²SCAN": 4.0, "r²SCAN": 2.52}, "gap_under_pressure_meV_per_GPa": {"HSE06": -1.3, "DD-r²SCAN": -1.5, "r²SCAN": -3.4}, "dipole_to_add_per_unit_charge_for_the_conduction_band_in_HSE06_eV": [3.4, 3.4, -2.6, 0.0, 0.0, 0.0]}, "states": [{"charge": 0, "net_spin_μB": 3, "structure_in_HSE06": {"point_group_within_0.04_Å": "-42m", "in_words": "One Mn has 6 O at 1.89 Å, and lies on a site of Ti, which in the perfect crystal has 6 neighbours at a mean 1.94 Å. The largest moments, in μB, are 2.79 on Mn.", "nearest_atoms_Å": ["Mn 0.00 0.00 0.00", "O 1.86 0.00 0.36", "O 0.00 -1.86 -0.36", "O 0.00 0.00 -1.89", "O 0.00 0.00 1.89", "O -1.86 0.00 0.36", "O 0.00 1.86 -0.36"]}, "Bader_charges_and_volumes_in_HSE06": "Mn +2.10 e and 6.7 Å³; the perfect host's O -1.23 e and 13.6 Å³; the perfect host's Ti +2.45 e and 6.8 Å³", "elastic_dipole_eV": {"HSE06": [-4.3, -4.3, -5.2, 0.0, 0.0, 0.0], "DD-r²SCAN": [-4.5, -4.5, -5.4, 0.0, 0.0, 0.0], "r²SCAN": [-4.3, -4.3, -4.9, 0.0, 0.0, 0.0]}, "relaxation_volume_Å3": {"HSE06": -3.9, "DD-r²SCAN": -4.0, "r²SCAN": -4.0}, "slopes_of_the_formation_energy": {"meV_per_%_of_biaxial_strain": {"(0 0 1)": {"HSE06": 13, "DD-r²SCAN": 15, "r²SCAN": 14}}, "meV_per_%_of_strain_under_uniaxial_stress": {"[1 0 0]": {"HSE06": 5, "DD-r²SCAN": 6, "r²SCAN": 6}}}}, {"charge": -1, "net_spin_μB": 4, "structure_in_HSE06": {"point_group_within_0.04_Å": "-42m", "in_words": "One Mn has 6 O at 1.90 to 2.01 Å, and lies on a site of Ti, which in the perfect crystal has 6 neighbours at a mean 1.94 Å. The largest moments, in μB, are 3.60 on Mn.", "nearest_atoms_Å": ["Mn 0.00 0.00 0.00", "O 0.00 0.00 -1.90", "O 0.00 0.00 1.90", "O 1.96 0.00 0.43", "O 0.00 -1.97 -0.43", "O -1.97 0.00 0.42", "O 0.00 1.97 -0.43"]}, "Bader_charges_and_volumes_in_HSE06": "Mn +1.93 e and 7.6 Å³", "elastic_dipole_eV": {"HSE06": [6.3, 6.3, -0.7, 0.0, 0.0, 0.0], "DD-r²SCAN": [6.0, 6.0, -1.0, 0.0, 0.0, 0.0], "r²SCAN": [4.9, 4.9, -1.7, 0.0, 0.0, 0.0]}, "relaxation_volume_Å3": {"HSE06": 1.6, "DD-r²SCAN": 1.3, "r²SCAN": 0.5}, "relaxation_volume_with_the_Fermi_level_at_the_conduction_band_Å3": {"HSE06": 1.8, "DD-r²SCAN": 1.5, "r²SCAN": 1.0}, "slopes_of_the_formation_energy": {"meV_per_%_of_biaxial_strain": {"(0 0 1)": {"HSE06": -137, "DD-r²SCAN": -135, "r²SCAN": -122}}, "meV_per_%_of_strain_under_uniaxial_stress": {"[1 0 0]": {"HSE06": -54, "DD-r²SCAN": -54, "r²SCAN": -49}}}}, {"charge": -2, "net_spin_μB": 5, "structure_in_HSE06": {"point_group_within_0.04_Å": "-42m", "in_words": "One Mn has 4 O at 2.04 Å and 2 O at 2.19 Å, and lies on a site of Ti, which in the perfect crystal has 6 neighbours at a mean 1.94 Å. The largest moments, in μB, are 4.41 on Mn.", "nearest_atoms_Å": ["Mn 0.00 0.00 0.00", "O -1.98 -0.01 0.50", "O 0.01 1.98 -0.50", "O 1.98 0.00 0.50", "O 0.00 -1.98 -0.50", "O 0.00 0.00 -2.19", "O 0.00 0.00 2.19"]}, "Bader_charges_and_volumes_in_HSE06": "Mn +1.60 e and 9.1 Å³", "elastic_dipole_eV": {"HSE06": [13.8, 13.8, 6.9, 0.0, 0.0, 0.0], "DD-r²SCAN": [13.3, 13.3, 6.4, 0.0, 0.0, 0.0], "r²SCAN": [10.8, 10.8, 4.2, 0.0, 0.0, 0.0]}, "relaxation_volume_Å3": {"HSE06": 7.7, "DD-r²SCAN": 7.1, "r²SCAN": 5.5}, "relaxation_volume_with_the_Fermi_level_at_the_conduction_band_Å3": {"HSE06": 8.1, "DD-r²SCAN": 7.5, "r²SCAN": 6.6}, "slopes_of_the_formation_energy": {"meV_per_%_of_biaxial_strain": {"(0 0 1)": {"HSE06": -180, "DD-r²SCAN": -177, "r²SCAN": -156}}, "meV_per_%_of_strain_under_uniaxial_stress": {"[1 0 0]": {"HSE06": -71, "DD-r²SCAN": -71, "r²SCAN": -63}}}}], "levels": [{"transition": "(0/-1)", "above_the_valence_band_eV": {"HSE06": 2.38, "DD-r²SCAN": 2.6, "r²SCAN": 2.13}, "growth_of_its_distance_from_the_valence_band_meV_per_GPa": {"HSE06": 34, "DD-r²SCAN": 33, "r²SCAN": 28}, "growth_of_its_distance_from_the_conduction_band_meV_per_GPa": {"HSE06": -35, "DD-r²SCAN": -34, "r²SCAN": -31}}, {"transition": "(-1/-2)", "notes": ["In r²SCAN it lies outside the gap."], "above_the_valence_band_eV": {"HSE06": 3.17, "DD-r²SCAN": 3.35, "r²SCAN": 2.63}, "growth_of_its_distance_from_the_valence_band_meV_per_GPa": {"HSE06": 38, "DD-r²SCAN": 36, "r²SCAN": 31}, "growth_of_its_distance_from_the_conduction_band_meV_per_GPa": {"HSE06": -39, "DD-r²SCAN": -38, "r²SCAN": -35}}], "agreement_of_the_methods": "Each of the defect's volumes and slopes has 3 methods. Of the 14 that aren't close to zero, they agree on every sign, and their range is a median 15% of the largest size. They agree on the order of the charges' volumes.", "series_in_HSE06": {"hydrostatic_pressure": {"volume_change_%": [-1.5, 0.0, 1.5], "pressure_GPa": [3.09, 0.0, -2.93], "band_gap_eV": [3.703, 3.708, 3.711], "charge_0": {"change_in_formation_energy_meV": [-74, 0, 70], "mean_distance_from_Mn_to_its_6_nearest_O_Å": [1.882, 1.891, 1.9]}, "charge_-1": {"change_in_formation_energy_meV": [28, 0, -33], "mean_distance_from_Mn_to_its_6_nearest_O_Å": [1.963, 1.974, 1.986]}, "charge_-2": {"change_in_formation_energy_meV": [142, 0, -151], "mean_distance_from_Mn_to_its_6_nearest_O_Å": [2.076, 2.09, 2.104]}, "(0/-1)_above_the_valence_band_eV": [2.481, 2.379, 2.275], "(-1/-2)_above_the_valence_band_eV": [3.286, 3.172, 3.054]}, "biaxial_strain_on_(0 0 1)": {"strain_%": [-2.0, -1.0, 0.0, 1.0, 2.0], "stress_GPa": [-6.25, -3.12, 0.0, 3.17, 6.36], "volume_change_per_unit_strain": 0.6, "band_gap_eV": [3.934, 3.819, 3.708, 3.61, 3.522], "rise_of_the_valence_top_beyond_its_mean_slope_meV": [-16, -7, 0, -5, -17], "charge_0": {"change_in_formation_energy_meV": [-22, -12, 0, 13, 28], "mean_distance_from_Mn_to_its_6_nearest_O_Å": [1.877, 1.884, 1.891, 1.898, 1.904]}, "charge_-1": {"change_in_formation_energy_meV": [90, 141, 0, -134, -264], "mean_distance_from_Mn_to_its_6_nearest_O_Å": [1.994, 1.966, 1.974, 1.983, 1.992]}, "charge_-2": {"change_in_formation_energy_meV": [364, 186, 0, -178, -362], "mean_distance_from_Mn_to_its_6_nearest_O_Å": [2.08, 2.084, 2.09, 2.096, 2.103]}, "(0/-1)_above_the_valence_band_eV": [2.491, 2.532, 2.379, 2.232, 2.087], "(-1/-2)_above_the_valence_band_eV": [3.446, 3.217, 3.172, 3.128, 3.075]}, "uniaxial_stress_along_[1 0 0]": {"strain_%": [-1.0, 0.0, 1.0], "stress_GPa": [-2.52, 0.0, 2.47], "volume_change_per_unit_strain": 0.24, "band_gap_eV": [3.755, 3.708, 3.671], "rise_of_the_valence_top_beyond_its_mean_slope_meV": [-5, 0, -3], "charge_0": {"change_in_formation_energy_meV": [-5, 0, 5], "mean_distance_from_Mn_to_its_6_nearest_O_Å": [1.888, 1.891, 1.893]}, "charge_-1": {"change_in_formation_energy_meV": [26, 0, -73], "mean_distance_from_Mn_to_its_6_nearest_O_Å": [1.977, 1.974, 1.981]}, "charge_-2": {"change_in_formation_energy_meV": [80, 0, -66], "mean_distance_from_Mn_to_its_6_nearest_O_Å": [2.088, 2.09, 2.092]}, "(0/-1)_above_the_valence_band_eV": [2.41, 2.379, 2.301], "(-1/-2)_above_the_valence_band_eV": [3.226, 3.172, 3.178]}}, "run_times": ["HSE06 relaxation and search for lower states of the perfect supercell, in the DFT code (162 atoms): 39 s on one H200.", "HSE06 relaxation and search for lower states, in the DFT code, 4 runs (162 atoms): 33 to 64 s each on one H200.", "HSE06 relaxations and searches for lower states under strain of the perfect supercell, in the DFT code, 3 runs (162 atoms): 61 to 113 s each on one H200.", "HSE06 relaxations and searches for lower states under strain, in the DFT code, 3 runs (162 atoms): 176 to 276 s each on one H200.", "DD-r²SCAN relaxation and search for lower states of the perfect supercell, in the DFT code (162 atoms): 51 s on one H200.", "DD-r²SCAN relaxation and search for lower states, in the DFT code, 3 runs (162 atoms): 41 to 61 s each on one H200.", "r²SCAN relaxation and search for lower states of the perfect supercell, in the DFT code (162 atoms): 199 s on 8 vCPUs (AMD EPYC).", "r²SCAN relaxation and search for lower states, in the DFT code, 3 runs (162 atoms): 287 to 625 s each on 8 vCPUs (AMD EPYC, Intel Xeon)."]}